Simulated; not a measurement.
{"title": "Ordered monolayers of R–NH₂ (R = octyl) on bare Ta(110)", "method": "Plane-wave PAW DFT in VASP 6.6.1, at 0 K with no vibrations. rev-vdW-DF2 relaxed the structures, and r²SCAN+rVV10, optB88-vdW and BEEF-vdW are single points on those. The three vdW-DFs use VASP's recommended PAW datasets at 500 eV, and r²SCAN+rVV10 harder ones at 600 eV. The single points have real-space projectors, a dipole correction and on a metal a finer mesh of k-points than the relaxations. Smearing is Gaussian, of 0.15 eV on a metal and otherwise 0.03, and energies are extrapolated to none. At each density, rigid molecules with extended chains were packed from random starts, the learned potential PET-MAD-S with D3 relaxed and varied the best of those, and DFT relaxed the lowest few. The free molecule is the lowest of up to four conformers, with its chain extended.", "known_errors": "This kind of calculation missed our marks against measured monolayers, each of which was compared at its measured density, or else at the one with the lowest energy per molecule. For 33 layers the change of work function was off by 0.5 to 0.6 eV (69 to 87%, by the functional), mostly too negative, which is about as poor as guessing one value. Only 8 of those were measured from a clean face, and there rev-vdW-DF2 was off by 0.4 eV (56%). The tilts of 22 were off by 23° (109%), mostly too large. The thicknesses of 13 were off by 18%, and the densities of 18 by 19%, both mostly too small. The energies are unchecked. A second, harder search of 55 random layers found a packing over 0.1 eV lower for 3 of them, by up to 0.3 eV (16%). It moved their changes of work function, which depend strongly on the packing, by about 0.14 eV (12%) on average, and by up to 1.6 eV. Finer k-points moved 16 layers' energies by at most 0.02 eV (0.3% on average). The layer is a perfect crystal with at most three molecules in its cell, on a flat face. So small a cell can space the heads unevenly, which overstates a layer's crowding. A real layer has disordered chains, domains and pinholes, and may rebuild the face, as thiolates do on Cu, Ag and Au by binding adatoms. The search started from the stated form of the head, with acidic protons free to move, so another form may be lower. No barrier to forming the layer, or to its falling apart, was calculated. The energies leave out the entropy that a gas loses on binding, and any solvent, so they don't by themselves say which density forms. ", "face": {"name": "bare Ta(110)", "made": "The slab was cut from the bulk crystal, with 4 atomic layers. The lowest 2 are held at the bulk's places. It keeps the lattice constants of r²SCAN+rVV10, and was relaxed again in each layer's own cell."}, "molecule": {"formula": "C₈H₁₉N", "smiles": "NCCCCCCCC", "R": "octyl"}, "equation": "R–NH₂ → RNH₂*", "notation": "* marks what is on the face, and a negative energy is downhill from the clean face and the gas. A tilt is from the face's normal, and the thickness runs from the clean face's highest atom to each molecule's highest, both other than H, and is averaged over the cell's molecules. The change of work function is that of the vacuum level over the face, against that under the slab.", "layers": [{"molecules_per_nm²": 5.21, "area_per_molecule_Å²": 19.2, "molecules_in_the_cell": 2, "k_points": "5×9", "energy_of_the_equation_per_molecule_eV": {"rev-vdW-DF2": -1.49, "r²SCAN+rVV10": -1.57, "optB88-vdW": -1.77, "BEEF-vdW": -1.11}, "energy_per_area_in_rev-vdW-DF2_eV_per_nm²": -7.8, "change_of_work_function_eV": {"rev-vdW-DF2": -3.05, "r²SCAN+rVV10": -3.25, "optB88-vdW": -3.05, "BEEF-vdW": -3.05}, "work_function_of_the_clean_slab_eV": {"rev-vdW-DF2": 5.0, "r²SCAN+rVV10": 5.0, "optB88-vdW": 4.99, "BEEF-vdW": 5.01}, "tilt_of_each_tail_degrees": [24, 23], "thickness_Å": 11.9, "gauche_bonds_within_the_cell's_tails": 0, "each_molecule's_bonds_to_the_face_Å": ["N–Ta 2.36", "N–Ta 2.34"], "packings_relaxed_with_the_potential": 80, "DFT's_other_packings_above_it_eV_per_molecule": [0.03, 0.05]}, {"molecules_per_nm²": 4.35, "area_per_molecule_Å²": 23.0, "molecules_in_the_cell": 1, "k_points": "8×10", "energy_of_the_equation_per_molecule_eV": {"rev-vdW-DF2": -1.57, "r²SCAN+rVV10": -1.64, "optB88-vdW": -1.82, "BEEF-vdW": -1.3}, "energy_per_area_in_rev-vdW-DF2_eV_per_nm²": -6.8, "change_of_work_function_eV": {"rev-vdW-DF2": -2.8, "r²SCAN+rVV10": -3.02, "optB88-vdW": -2.79, "BEEF-vdW": -2.79}, "work_function_of_the_clean_slab_eV": {"rev-vdW-DF2": 5.03, "r²SCAN+rVV10": 5.01, "optB88-vdW": 4.99, "BEEF-vdW": 5.01}, "tilt_of_each_tail_degrees": [32], "thickness_Å": 11.2, "gauche_bonds_within_the_cell's_tails": 0, "each_molecule's_bonds_to_the_face_Å": ["N–Ta 2.34"], "packings_relaxed_with_the_potential": 60, "DFT's_other_packings_above_it_eV_per_molecule": [0.03, 0.08]}, {"molecules_per_nm²": 3.72, "area_per_molecule_Å²": 26.8, "molecules_in_the_cell": 2, "k_points": "4×8", "energy_of_the_equation_per_molecule_eV": {"rev-vdW-DF2": -1.63, "r²SCAN+rVV10": -1.73, "optB88-vdW": -1.89, "BEEF-vdW": -1.23}, "energy_per_area_in_rev-vdW-DF2_eV_per_nm²": -6.1, "change_of_work_function_eV": {"rev-vdW-DF2": -2.55, "r²SCAN+rVV10": -2.71, "optB88-vdW": -2.56, "BEEF-vdW": -2.54}, "work_function_of_the_clean_slab_eV": {"rev-vdW-DF2": 4.99, "r²SCAN+rVV10": 5.01, "optB88-vdW": 4.99, "BEEF-vdW": 5.01}, "tilt_of_each_tail_degrees": [51, 50], "thickness_Å": 9.0, "gauche_bonds_within_the_cell's_tails": 0, "each_molecule's_bonds_to_the_face_Å": ["N–Ta 2.32", "N–Ta 2.34"], "packings_relaxed_with_the_potential": 78, "DFT's_other_packings_above_it_eV_per_molecule": [0.02, 0.13]}], "between_the_densities": {"molecules_per_nm²_with_the_lowest_energy_per_molecule": {"rev-vdW-DF2": 3.72, "r²SCAN+rVV10": 3.72, "optB88-vdW": 3.72, "BEEF-vdW": 4.35}, "one_density_is_within_0.05_eV_of_the_lowest_in_every_method": false, "energy_of_each_added_molecule_eV": {"from 3.72 to 4.35 per nm²": {"rev-vdW-DF2": -1.2, "r²SCAN+rVV10": -1.1, "optB88-vdW": -1.4, "BEEF-vdW": -1.7}, "from 4.35 to 5.21 per nm²": {"rev-vdW-DF2": -1.1, "r²SCAN+rVV10": -1.2, "optB88-vdW": -1.6, "BEEF-vdW": -0.2}}, "note": "An added molecule's energy is a small difference between two layers, which magnifies their errors several times."}, "structure_of_one_layer": {"molecules_per_nm²": 4.35, "cell_Å": [[4.754, 2.689, 0.0], [-3.803, 2.689, 0.0], [0.0, 0.0, 36.0]], "atoms_Å": ["Ta 0.95 1.34 1.00 held", "Ta 1.90 2.69 3.33 held", "Ta -1.89 1.35 5.67", "Ta -0.94 2.70 8.12", "Ta 0.00 4.03 1.00 held", "Ta 0.00 0.00 3.33 held", "Ta 0.95 1.35 5.66", "Ta 1.92 2.69 7.87", "Ta -1.90 1.34 1.00 held", "Ta -0.95 2.69 3.33 held", "Ta -0.01 4.02 5.66", "Ta 0.00 -0.03 7.85", "N -0.89 2.50 10.45", "C 0.26 3.01 11.23", "C 0.30 2.58 12.70", "C 1.57 3.10 13.38", "C 1.71 2.68 14.84", "C 2.99 3.20 15.49", "C 3.15 2.80 16.96", "C 4.43 3.35 17.60", "C 4.57 2.96 19.07", "H -0.98 1.48 10.53", "H -1.78 2.91 10.77", "H 0.27 4.11 11.13", "H 1.18 2.66 10.71", "H -0.60 2.95 13.23", "H 0.27 1.47 12.76", "H 1.59 4.21 13.31", "H 2.45 2.75 12.81", "H 0.83 3.05 15.42", "H 1.68 1.58 14.92", "H 3.87 2.84 14.92", "H 3.02 4.31 15.41", "H 3.13 1.70 17.04", "H 2.27 3.16 17.53", "H 4.44 4.45 17.50", "H 5.30 2.99 17.03", "H 4.58 1.86 19.19", "H 3.73 3.35 19.67", "H 5.50 3.36 19.51"]}, "run_times": ["rev-vdW-DF2 relaxation of a molecule in VASP, with the learned potential PET-MAD-S choosing the steps, 2 runs (28 atoms): 209 to 240 s each on 32 vCPUs (AMD EPYC, Intel Xeon).", "single points of a molecule in VASP, in rev-vdW-DF2, optB88-vdW, BEEF-vdW (28 atoms): 288 s on 32 vCPUs (AMD EPYC).", "single points of a molecule in VASP, in r²SCAN+rVV10 (28 atoms): 267 s on 32 vCPUs (AMD EPYC).", "search over packings with the learned potential PET-MAD-S and D3, 2 runs (76 to 84 atoms): 247 to 730 s each on 32 vCPUs (AMD EPYC, Intel Xeon).", "rev-vdW-DF2 relaxation in VASP, with the learned potential PET-MAD-S choosing the steps, 6 runs (76 to 84 atoms): 1,199 to 3,091 s each on 32 vCPUs (AMD EPYC).", "rev-vdW-DF2 relaxation in VASP, with the learned potential PET-MAD-S choosing the steps, 12 runs (12 to 40 atoms): 459 to 2,934 s each on 16 vCPUs (AMD EPYC, Intel Xeon).", "single points in VASP, in rev-vdW-DF2, optB88-vdW, BEEF-vdW, 5 runs (76 to 84 atoms): 2,555 to 3,235 s each on 32 vCPUs (AMD EPYC, Intel Xeon).", "single points in VASP, in rev-vdW-DF2, optB88-vdW, BEEF-vdW, 7 runs (12 to 40 atoms): 1,430 to 4,315 s each on 16 vCPUs (AMD EPYC, Intel Xeon).", "single points in VASP, in r²SCAN+rVV10, 6 runs (12 to 84 atoms): 2,041 to 4,912 s each on 32 vCPUs (AMD EPYC, Intel Xeon).", "single points in VASP, in rev-vdW-DF2, with spin, 2 runs (76 to 84 atoms): 666 to 943 s each on 32 vCPUs (AMD EPYC).", "search over packings with the learned potential PET-MAD-S and D3 (40 atoms): 142 s on 16 vCPUs (Intel Xeon).", "single points in VASP, in rev-vdW-DF2, with spin (40 atoms): 1,171 s on 16 vCPUs (AMD EPYC)."]}